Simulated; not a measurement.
{"formula": "Y3AlSi3", "space_group": "Cmcm", "property": "orbital make-up of the electronic states", "method": {"name": "r²SCAN, with Löwdin's projections of the states", "program": "our DFT code", "known_error": "In our tests on 61 crystals, our DFT code and VASP agreed within 0.05 eV on a centre and 1 point on a share nine times in ten, but another choice of orbitals often changes a share by 10 to 60% of itself, and typically moves a centre by 0.1 eV, or by 0.3 for an early metal's d and 0.7 for a metal's p."}, "notes": ["Our DFT code projects the states on free atoms' orbitals, made orthogonal by Löwdin's method, and our own script averages over energy, so counts and shares are approximate.", "A shell's centre is the mean energy of the middle 80% of its filled states, over all its element's atoms, and its marks are the means around their 10% and 90% points. Its count includes its share of the bonds, so a formally empty shell has one too.", "Energies are from the Fermi level, and states are counted down to −17 eV. A shell may have gaps between its marks, so its centre is a mean and needn't be a level. Weight in a distant band can pull a mark far out, and the centre too.", "Densities of states are of both spins, and are converged to about 5%, except beside narrow peaks and in dips. Those at the Fermi level are averaged over about 0.1 eV, so beside a steep edge they take in its tail.", "The rest of the states lies in shells that aren't named, such as most elements' outer s, or in no orbital, as between the atoms. Most metals' empty p shells aren't projected on, so their neighbours' counts and shares take in part of that weight.", "The d shell of Y is wide enough to take in part of the neighbours' states, so its weight in the filled states and at the Fermi level can be too high."], "values": {"filled_shells": {"Y 4d": {"electrons_per_atom": 2.2, "centre_eV": -2.07, "lower_mark_eV": -6.8, "upper_mark_eV": -0.3}, "Al 3p": {"electrons_per_atom": 2.2, "centre_eV": -3.36, "lower_mark_eV": -8.5, "upper_mark_eV": -0.9}, "Si 3p": {"electrons_per_atom": 3.0, "centre_eV": -3.0, "lower_mark_eV": -6.5, "upper_mark_eV": -1.1}}, "states_at_the_fermi_level_per_eV_per_atom": 0.46, "mean_states_per_eV_per_atom_in_ranges_from_the_fermi_level": {"−1.5 to 0 eV": 0.5, "−0.3 to 0 eV": 0.53, "0 to 0.3 eV": 0.41, "0 to 1.5 eV": 0.37}, "shares_at_the_fermi_level_percent": {"Y 4d": 68, "Si 3p": 18, "Al 3p": 5, "the rest": 10}, "states_at_the_fermi_level_per_eV_per_atom_of_its_element": {"Y 4d": 0.73, "Al 3p": 0.15, "Si 3p": 0.19}}, "structure": {"cell": {"a": 4.123, "b": 10.492, "c": 13.435}, "sites": [["Y", "4c", 0, 0.0075, 0.25], ["Y", "8f", 0, 0.2971, 0.101], ["Al", "4a", 0, 0, 0], ["Si", "4c", 0, 0.724, 0.25], ["Si", "8f", 0, 0.4124, 0.6036]], "relaxed_in": "r²SCAN", "starting_structure": "a guess, made by putting other elements into another crystal's structure, and relaxing or resizing it with learned potentials"}, "ground_state": {"method": "r²SCAN", "program": "our DFT code", "energy_above_hull_meV_per_atom": 0, "magnetic_order": "none"}, "notes_on_the_results": {"notes": ["Within 1.5 eV of the Fermi level the density of states, per eV and atom and averaged over about 0.1 eV, is highest (0.71) at the lower end of that range. Within 1.5 eV of the Fermi level it is lowest (0.25) at +0.85 eV."]}, "run_times": {"this_property": ["Our DFT code, r²SCAN single point with density of states (14 atoms, 243 k-points, 1,445-point k-mesh for the density of states): 30 s on 16 vCPUs (AMD EPYC)."]}}